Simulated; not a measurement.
{"formula": "ZnNb4Te8", "space_group": "F-43m", "property": "a calculation that gave no result", "of": {"calculation": "a calculation of field gradients", "settings": {"element": "Nb", "spin_orbit": false}}, "method": {"name": "a calculation of field gradients, for the crystal as relaxed in r²SCAN+rVV10", "program": "dft"}, "notes": ["The remaining notes are on the crystal's structure and ground state.", "r²SCAN+rVV10 can choose the wrong magnetic order, or give one to a crystal that really has none."], "caution": "The crystal's structure or ground state is in some doubt; see the notes after the results.", "structure": {"cell": {"a": 11.188}, "sites": [["Zn", "4a", 0, 0, 0], ["Nb", "16e", 0.3975, 0.3975, 0.3975], ["Te", "16e", 0.1352, 0.1352, 0.1352], ["Te", "16e", 0.6366, 0.6366, 0.6366]], "relaxed_in": "r²SCAN+rVV10", "starting_structure": "a guess, made by putting other elements into another crystal's structure, and relaxing or resizing it with learned potentials"}, "ground_state": {"method": "r²SCAN+rVV10", "program": "dft", "energy_above_hull_meV_per_atom": 20, "magnetic_order": "ferrimagnetic"}, "notes_on_the_results": {"notes": ["The electrons settled in another state when they were calculated again.", "The remaining notes are on the crystal's structure and ground state.", "In its magnetic order, a distortion shifts atoms by up to 0.01 Å, which is averaged out in the structure that is given.", "Calculated moments can open a gap as narrow as this crystal's in one that is really a metal, as r²SCAN's do in TaSe₂, though a real gap may also be wider."]}, "run_times": {"this_calculation": ["r²SCAN+rVV10 single point with electric field gradients, 3 runs (13 atoms, 432 k-points, spin-polarised): 63 to 70 s each on 16 vCPUs (AMD EPYC), summing to 3.3 min."]}}